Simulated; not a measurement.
{"formula": "NbPtAu", "space_group": "Cmcm", "property": "orbital make-up of the electronic states", "method": {"name": "r²SCAN, with Löwdin's projections of the states", "program": "our DFT code", "known_error": "In our tests on 61 crystals, our DFT code and VASP agreed within 0.05 eV on a centre and 1 point on a share nine times in ten, but another choice of orbitals often changes a share by 10 to 60% of itself, and typically moves a centre by 0.1 eV, or by 0.3 for an early metal's d and 0.7 for a metal's p."}, "notes": ["Our DFT code projects the states on free atoms' orbitals, made orthogonal by Löwdin's method, and our own script averages over energy, so counts and shares are approximate.", "A shell's centre is the mean energy of the middle 80% of its filled states, over all its element's atoms, and its marks are the means around their 10% and 90% points. Its count includes its share of the bonds, so a formally empty shell has one too.", "Energies are from the Fermi level, and states are counted down to −12 eV, or −17 for Nb 4d. A shell may have gaps between its marks, so its centre is a mean and needn't be a level. Weight in a distant band can pull a mark far out, and the centre too.", "Densities of states are of both spins, and are converged to about 5%, except beside narrow peaks and in dips. Those at the Fermi level are averaged over about 0.1 eV, so beside a steep edge they take in its tail.", "The rest of the states lies in shells that aren't named, such as most elements' outer s, or in no orbital, as between the atoms. Most metals' empty p shells aren't projected on, so their neighbours' counts and shares take in part of that weight.", "These states are calculated without spin–orbit coupling, which would split Au 5d and Pt 5d."], "structure": {"cell": {"a": 2.815, "b": 15.056, "c": 4.667}, "sites": [["Nb", "4c", 0, 0.107, 0.25], ["Pt", "4c", 0, 0.4482, 0.25], ["Au", "4c", 0, 0.7799, 0.25]], "relaxed_in": "r²SCAN", "starting_structure": "a guess, made by putting other elements into another crystal's structure, and relaxing or resizing it with learned potentials"}, "values": {"filled_shells": {"Nb 4d": {"electrons_per_atom": 4.3, "centre_eV": -2.77, "lower_mark_eV": -6.4, "upper_mark_eV": -0.4}, "Pt 5d": {"electrons_per_atom": 8.8, "centre_eV": -3.99, "lower_mark_eV": -6.1, "upper_mark_eV": -1.9}, "Au 5d": {"electrons_per_atom": 9.6, "centre_eV": -5.17, "lower_mark_eV": -7.0, "upper_mark_eV": -3.0}}, "states_at_the_fermi_level_per_eV_per_atom": 0.6, "mean_states_per_eV_per_atom_in_ranges_from_the_fermi_level": {"−1.5 to 0 eV": 0.6, "−0.3 to 0 eV": 0.61, "0 to 0.3 eV": 0.51, "0 to 1.5 eV": 0.6}, "shares_at_the_fermi_level_percent": {"Nb 4d": 54, "Pt 5d": 17, "Au 5d": 9, "the rest": 19}, "states_at_the_fermi_level_per_eV_per_atom_of_its_element": {"Nb 4d": 0.98, "Pt 5d": 0.31, "Au 5d": 0.17}}, "ground_state": {"method": "r²SCAN", "program": "our DFT code", "energy_above_hull_meV_per_atom": 15, "magnetic_order": "none"}, "notes_on_the_results": {"notes": ["Within 1.5 eV of the Fermi level the density of states, per eV and atom and averaged over about 0.1 eV, is highest (1.00) at the upper end of that range. Within 1.5 eV of the Fermi level it is lowest (0.39) at +0.55 eV.", "The remaining notes are on the crystal's structure and ground state.", "The crystal lies 15 meV per atom above another structure of this formula, one from our own calculations in space group C2/m."]}, "run_times": {"this_property": ["Our DFT code, r²SCAN single point with density of states (6 atoms, 1,352 k-points, 8,064-point k-mesh for the density of states): 35 s on 16 vCPUs (AMD EPYC)."]}}